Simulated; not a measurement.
{"material": "P-6m2 ZrTe(11-20) on F-43m GaP(111)B", "family": "metals on semiconductors and insulators", "design": {"substrate": "GaP", "film": "ZrTe", "fit": 1}, "method": "One abrupt interface between two stoichiometric slabs in vacuum, at 0 K, with the film strained to the substrate. Indices are on the axes of each space group's standard setting. Each crystal was relaxed beforehand in r²SCAN+rVV10 in VASP. The learned potential PET-MAD ranked its faces and endings, and with D3 chose the arrangement, and but for magnetic metals and some other magnets set the film's thinning and inner displacements and each slab's far face, which DFT holds as they are. r²SCAN+rVV10 in our DFT code (PAW, 480 eV, dipole correction) relaxed up to 6 Å on each side of the interface, and the same atoms of each slab alone, for up to three pairs of endings. The values are those of the pair with the highest work of separation less the cost of its two cuts, which is the potential's less what the bare slabs gain in DFT. Band edges are those of the unstrained bulk crystals in HSE06, plus any spin–orbit shift from r²SCAN in VASP, lined up by the atoms' potentials in each slab's middle, and followed to the interface along any field there.", "check_against_measurements": {"summary": "The barriers were compared with published measurements on 249 pairs, whatever face was measured and with a pair's two barriers related by its measured gap, and were 0.45 eV off for electrons and 0.53 for holes (root mean square), with the largest misses on wide gaps. Their differences between two substrates under one metal beat predicting none, though for electrons only narrowly without the gaps of over 5 eV, but those between two metals on one substrate didn't: they were 0.44 eV off against 0.38, though 70% of those measured at 0.2 eV or more had the right sign. The works were compared with those of 62 pairs, mostly from liquid drops on ceramics or glass and then raised by 28% (the median by which the solid metals' calculated surface energies exceed their liquids' measured surface tensions), and were 0.76 J/m² too high on average, most of all on nitrides, SiC and diamond, and their differences were worse than predicting none (1.04 against 0.54 J/m²). The dipole is unchecked. Where two metals' barriers were calculated to differ by 0.65 eV or more, the measured difference was typically a third of that, so a ranking of metals is the calculation's, and may not hold in real contacts. The 25 electron barriers that were calculated at 0.6 eV or less, with 1.5 eV or more for holes, were 0.5 eV too low on average. About a fifth of the library was added after this comparison: most of its magnets, ordered alloys and semimetals, every crystal of over 24 atoms, and those with Pr, Nd or a noble gas. Eleven electron barriers with those metals, seven of them Cr's, were then 0.77 eV off, or 0.43 without Cr on BN, which was 2.2 eV too low. Three more were stopped unfinished.", "properties": {"electron barrier": {"bar": "missed, with an error in a change of substrate of 0.63 eV, against a bar of 0.40 and 1.31 for predicting no change", "least_change_taken_as_resolved": "0.65 eV"}, "hole barrier": {"bar": "missed, with an error in a change of substrate of 0.80 eV, against a bar of 0.40 and 1.71 for predicting no change", "least_change_taken_as_resolved": "0.8 eV"}}, "failed": {"a barrier's change between two metals on one substrate": "an error of 0.44 eV, against a bar of 0.40 and 0.38 for predicting no change", "work of separation": "an error in a change of 1.04 J/m², against a bar of 0.45 and 0.54 for predicting no change"}}, "known_limit": "Against measurements of liquid metals on crystals with a gap, this method's works of separation did worse than predicting no change. They are those of ideal, clean faces, and can be many times the measured ones, above all on diamond, SiC and nitrides. Our DFT code often warns that a k-mesh, which is shifted off Γ, lacks the crystal's symmetry. For 107 bulk crystals with that warning, the HSE06 gaps were within 0.1 eV of VASP's. Its effect on the slabs is untested.", "warnings": ["Nothing tests how far the two crystals would react in time, or whether this interface could be grown. Other faces, endings or oxygen contents can give very different values."], "caution": "Some of these results are doubtful; see the notes after them.", "substrate": {"formula": "GaP", "space_group": "F-43m", "lattice_lengths_A": [5.434, 5.434, 5.434], "face": "(111)B", "cells_in_the_ending": 4, "outer_planes_before_relaxing": "Ga, P₄ at 2.4 Å", "on_the_relaxed_bare_face": "each element's outermost atom lies at a depth of 0.0 Å for Ga and 0.9 Å for P", "hse06_gap_eV": 2.21, "r2scan_rvv10_gap_without_spin_orbit_coupling_eV": 1.79, "spin_orbit_coupling_included": true, "bare_ionisation_energy_eV": 5.18, "bare_electron_affinity_eV": 2.97}, "film": {"formula": "ZrTe", "space_group": "P-6m2", "lattice_lengths_A": [3.785, 3.785, 3.873], "face": "(11-20)", "cells_in_the_ending": 1, "outer_planes_before_relaxing": "ZrTe, ZrTe at 1.9 Å", "on_the_relaxed_bare_face": "each element's outermost atom lies at a depth of 0.0 Å for Te and 0.9 Å for Zr", "note": "The lattice lengths are the unstrained crystal's, and the bare levels the strained film's.", "bare_work_function_eV": 3.69}, "fit": "2 cells of ZrTe(11-20) on 4 of GaP(111)B, with [1-10-1] along [10-1], in 51.2 Å² and 92 atoms; the film is strained by +1.5% and −0.8% in the plane and −0.2% along its normal", "values": {"electron_barrier_eV": 1.33, "hole_barrier_eV": 0.88, "work_of_separation_J_per_m2": 1.64, "shortest_distance_across_A": 2.71, "interface_dipole_eV": -0.61}, "standard_errors": {}, "definitions": {"electron_barrier_eV": "The substrate's conduction edge less the Fermi level.", "hole_barrier_eV": "The Fermi level less the substrate's valence edge.", "work_of_separation_J_per_m2": "The energy to part the interface into two relaxed slabs, with the film still strained.", "shortest_distance_across_A": "The shortest distance between an atom of the substrate and one of the film.", "interface_dipole_eV": "How far joining raises the film's levels against the substrate's, from where a common vacuum level puts them."}, "search": ["the learned potential PET-MAD, with D3's dispersion, relaxed 32 placings of 2 pairs of endings, and has a work of separation of 1.71 J/m² for this one", "GaP(111)B is made neutral by a partly filled outer plane, and ends, before relaxing and in 4 cells of its face, in Ga, P₄ at 2.4 Å", "ZrTe ends, before relaxing and in one cell of its face, in ZrTe, ZrTe at 1.9 Å"], "other_endings": ["in the same DFT with GaP ending in P₃, Ga₄ at 0.8 Å, which ranks 0.31 J/m² behind: electron barrier 1.22 eV, hole barrier 1.00 eV, dipole −1.81 eV and work of separation 1.46 J/m², with a bare ionisation energy of 6.50 eV for GaP and Zr–Ga nearest across (its joined cell's furthest atom, of Zr, moved 0.37 Å; less sure, for states deep in a bare slab's gap)"], "bonding": "shortest distance across 2.71 Å (Zr–Ga, the film's atom first); contacts within 1.17 times their covalent radii and 0.7 Å of both atoms' shortest: Zr–Ga 7.8 per nm² at 2.71–3.26 Å, Te–Ga 3.9 per nm² at 2.82 Å, Zr–P 7.8 per nm² at 2.87–2.89 Å", "structure": {"cell_A": [[7.685, 0.0, 0.0], [-3.843, 6.656, 0.0], [0.0, 0.0, 50.4]], "symbols": "Ga Ga Ga P P P P Ga Ga Ga Ga P P P P Ga Ga Ga Ga P P P P Ga Ga Ga Ga P P P P Ga Ga Ga Ga P P P P Ga Ga Ga Ga P P P P Ga Ga Ga Ga P P P P Ga Ga Ga Ga P P P P Ga Zr Te Zr Te Zr Te Zr Te Zr Te Zr Te Zr Te Zr Te Zr Te Zr Te Zr Te Zr Te Zr Te Zr Te", "substrate_atoms": 64, "positions_from_the_learned_potential_A": [[0.14, 4.36, 7.0], [1.92, 1.27, 7.01], [3.71, 4.36, 7.0], [4.05, 2.1, 7.1], [1.92, 5.79, 7.11], [-0.21, 2.1, 7.11], [-1.92, 5.55, 7.17], [1.92, 5.56, 9.5], [3.85, 2.22, 9.5], [-1.92, 5.55, 9.58], [-0.01, 2.22, 9.5], [5.77, 3.32, 10.32], [7.68, 0.01, 10.32], [1.92, 3.33, 10.31], [3.85, 0.01, 10.32], [-0.0, 0.0, 12.67], [-1.92, 3.33, 12.67], [3.84, 0.0, 12.67], [1.92, 3.33, 12.67], [0.0, 4.44, 13.45], [1.92, 1.11, 13.45], [3.84, 4.44, 13.45], [5.76, 1.11, 13.45], [1.92, 1.11, 15.8], [-0.0, 4.44, 15.8], [5.76, 1.11, 15.8], [3.84, 4.44, 15.8], [1.92, 5.55, 16.59], [3.84, 2.22, 16.59], [-1.92, 5.55, 16.59], [0.0, 2.22, 16.59], [3.84, 2.22, 18.94], [1.92, 5.55, 18.94], [-0.0, 2.22, 18.94], [-1.92, 5.55, 18.94], [-0.0, 0.0, 19.73], [-1.92, 3.33, 19.73], [3.84, 0.0, 19.73], [1.92, 3.33, 19.73], [-1.92, 3.33, 22.08], [-0.0, 0.0, 22.08], [1.92, 3.33, 22.08], [3.84, 0.0, 22.08], [1.92, 1.11, 22.86], [-0.0, 4.44, 22.86], [5.76, 1.11, 22.86], [3.84, 4.44, 22.86], [-0.01, 4.44, 25.2], [1.94, 1.09, 25.25], [3.86, 4.43, 25.25], [5.75, 1.12, 25.16], [3.88, 2.19, 26.09], [1.91, 5.57, 25.89], [-0.03, 2.21, 25.89], [-1.9, 5.53, 26.1], [1.96, 5.64, 28.2], [3.89, 2.19, 28.48], [-2.01, 5.6, 28.48], [-0.06, 2.13, 28.2], [-1.79, 3.28, 29.44], [7.59, 0.05, 29.2], [1.87, 3.35, 28.72], [0.1, 6.56, 29.44], [1.07, 3.81, 30.79], [-1.59, 5.34, 42.48], [3.44, 4.66, 43.4], [7.57, 0.05, 41.18], [0.82, 6.17, 41.16], [-1.13, 5.08, 39.24], [3.7, 4.51, 39.26], [7.57, 0.06, 37.36], [0.85, 6.15, 37.36], [-1.07, 5.05, 35.46], [3.74, 4.48, 35.51], [7.54, 0.07, 33.69], [0.8, 6.22, 33.49], [4.61, 1.77, 31.51], [3.62, 4.54, 31.75], [4.18, 2.02, 42.48], [1.52, 1.33, 43.4], [1.81, 3.38, 41.18], [-1.1, 2.84, 41.16], [4.64, 1.75, 39.24], [1.78, 1.18, 39.26], [1.8, 3.39, 37.36], [-1.07, 2.82, 37.36], [4.69, 1.72, 35.49], [1.82, 1.15, 35.51], [1.75, 3.42, 33.69], [-1.15, 2.83, 33.5], [-1.2, 5.12, 31.55], [1.71, 1.24, 31.75]], "relaxed_positions_A": [[0.14, 4.36, 7.0], [1.92, 1.27, 7.01], [3.71, 4.36, 7.0], [4.05, 2.1, 7.1], [1.92, 5.79, 7.11], [-0.21, 2.1, 7.11], [-1.92, 5.55, 7.17], [1.92, 5.56, 9.5], [3.85, 2.22, 9.5], [-1.92, 5.55, 9.58], [-0.01, 2.22, 9.5], [5.77, 3.32, 10.32], [7.68, 0.01, 10.32], [1.92, 3.33, 10.31], [3.85, 0.01, 10.32], [0.0, 0.0, 12.67], [-1.92, 3.33, 12.67], [3.84, 0.0, 12.67], [1.92, 3.33, 12.67], [0.0, 4.44, 13.45], [1.92, 1.11, 13.45], [3.84, 4.44, 13.45], [5.76, 1.11, 13.45], [1.92, 1.11, 15.8], [0.0, 4.44, 15.8], [5.76, 1.11, 15.8], [3.84, 4.44, 15.8], [1.92, 5.55, 16.59], [3.84, 2.22, 16.59], [-1.92, 5.55, 16.59], [0.0, 2.22, 16.59], [3.84, 2.22, 18.94], [1.92, 5.55, 18.94], [0.0, 2.22, 18.94], [-1.92, 5.55, 18.94], [0.0, 0.0, 19.73], [-1.92, 3.33, 19.73], [3.84, 0.0, 19.73], [1.92, 3.33, 19.73], [-1.92, 3.33, 22.08], [0.0, 0.0, 22.08], [1.92, 3.33, 22.08], [3.84, 0.0, 22.08], [1.92, 1.11, 22.86], [0.0, 4.44, 22.86], [5.76, 1.11, 22.86], [3.84, 4.44, 22.86], [-0.02, 4.45, 25.2], [1.93, 1.1, 25.25], [3.85, 4.43, 25.25], [5.74, 1.12, 25.17], [3.87, 2.2, 26.1], [1.9, 5.57, 25.91], [-0.03, 2.22, 25.91], [-1.91, 5.54, 26.09], [1.94, 5.65, 28.22], [3.87, 2.2, 28.51], [-2.04, 5.61, 28.48], [-0.08, 2.15, 28.22], [-1.8, 3.31, 29.44], [7.57, 0.06, 29.24], [1.85, 3.36, 28.78], [0.08, 6.56, 29.44], [1.08, 3.81, 30.87], [-1.58, 5.35, 42.52], [3.45, 4.66, 43.44], [7.58, 0.06, 41.22], [0.83, 6.17, 41.2], [-1.12, 5.08, 39.28], [3.7, 4.51, 39.31], [7.57, 0.06, 37.41], [0.86, 6.15, 37.41], [-1.05, 5.04, 35.47], [3.77, 4.48, 35.54], [7.58, 0.05, 33.69], [0.84, 6.2, 33.54], [4.67, 1.73, 31.54], [3.66, 4.48, 31.78], [4.18, 2.02, 42.52], [1.53, 1.33, 43.44], [1.82, 3.38, 41.22], [-1.09, 2.85, 41.2], [4.64, 1.75, 39.28], [1.78, 1.18, 39.31], [1.81, 3.39, 37.41], [-1.06, 2.83, 37.41], [4.71, 1.71, 35.5], [1.84, 1.14, 35.54], [1.81, 3.39, 33.72], [-1.11, 2.82, 33.54], [-1.19, 5.12, 31.58], [1.79, 1.24, 31.78]], "largest_force_eV_per_A": 0.01}, "notes_on_the_results": {"warnings": ["Alone, the slab of GaP has states deep in its gap, as a face that isn't fully reconstructed does. Its bare levels, the dipole and the work may therefore be far from a real surface's, and so may the line-up where the crystals hardly bond.", "Alone, the slab of GaP has rearranged, moving an atom of Ga by 2.5 Å. Its bare levels are that slab's, and the work is measured against it."]}, "run_times": ["structure search with the learned potential PET-MAD and D3 (92 atoms): 362 s on 16 vCPUs (AMD EPYC).", "r²SCAN+rVV10 potentials and edges of a bulk crystal in our DFT code (2 atoms): 3 s on 16 vCPUs (AMD EPYC).", "HSE06 band edges of a bulk crystal in our DFT code (2 atoms): 8 s on 16 vCPUs (Intel Xeon).", "r²SCAN+rVV10 relaxation of a slab in our DFT code, 5 runs (28 to 92 atoms): 56 to 401 s each on 16 vCPUs (AMD EPYC, Intel Xeon).", "r²SCAN+rVV10 single point of a slab in our DFT code, 5 runs (28 to 92 atoms): 40 to 742 s each on 16 vCPUs (AMD EPYC, Intel Xeon)."]}